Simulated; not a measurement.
{"material": "P4₂/mnm ZnSb₂O₆(100) on P2₁3 RuGe(100)", "family": "junctions of semiconductors and insulators", "design": {"substrate": "RuGe", "film": "ZnSb2O6", "fit": 1}, "method": "One abrupt interface between two stoichiometric slabs in vacuum, at 0 K, with the film strained to the substrate. Indices are on the axes of each space group's standard setting. Each crystal was relaxed beforehand in r²SCAN+rVV10 in VASP. The learned potential PET-MAD ranked its faces and endings, and with D3 chose the arrangement, and but for magnetic metals and some other magnets set the film's thinning and inner displacements and each slab's far face, which DFT holds as they are. r²SCAN+rVV10 in our DFT code (PAW, 480 eV, dipole correction) relaxed up to 6 Å on each side of the interface, and the same atoms of each slab alone, for up to three pairs of endings. The values are those of the pair with the highest work of separation less the cost of its two cuts, which is the potential's less what the bare slabs gain in DFT. Band edges are those of the unstrained bulk crystals in HSE06, plus any spin–orbit shift from r²SCAN in VASP, lined up by the atoms' potentials in each slab's middle, and followed to the interface along any field there.", "check_against_measurements": {"summary": "The valence offsets were compared with published measurements on 103 pairs, whatever face was measured, and the conduction offsets on 40, many of them derived from measured gaps. They were 0.91 and 0.93 eV off (root mean square). Half of the valence offsets were within 0.38 eV, but 19 missed by over 1 eV, and the worst by 3.9 eV. Sorted afterwards, those with a face that is said to be made neutral by a partly filled plane, or with a warning of a field, did no better than predicting no change, and those with a gap of over 6 eV were about 1.2 eV off. The work and the dipole are unchecked. About a fifth of the library was added after this comparison: most of its magnets, ordered alloys and semimetals, every crystal of over 24 atoms, and those with Pr, Nd or a noble gas.", "properties": {"valence offset": {"bar": "missed, with a mean error in a change of 0.92 eV, against a bar of 0.35 and 1.76 for predicting no change", "least_change_taken_as_resolved": "0.95 eV"}, "conduction offset": {"bar": "missed, with a mean error in a change of 0.70 eV, against a bar of 0.35 and 1.42 for predicting no change", "least_change_taken_as_resolved": "0.95 eV"}}}, "warnings": ["Nothing tests how far the two crystals would react in time, or whether this interface could be grown. Other faces, endings or oxygen contents can give very different values."], "caution": "Some of these results are doubtful; see the notes after them.", "substrate": {"formula": "RuGe", "space_group": "P2_13", "lattice_lengths_A": [4.843, 4.843, 4.843], "face": "(100)", "cells_in_the_ending": 1, "outer_planes_before_relaxing": "RuGe, RuGe at 1.1 Å, RuGe at 2.5 Å", "on_the_relaxed_bare_face": "each element's outermost atom lies at a depth of 0.0 Å for Ge and 0.1 Å for Ru", "hse06_gap_eV": 0.55, "r2scan_rvv10_gap_without_spin_orbit_coupling_eV": 0.19, "spin_orbit_coupling_included": true, "bare_ionisation_energy_eV": 4.87, "bare_electron_affinity_eV": 4.32}, "film": {"formula": "ZnSb2O6", "space_group": "P4_2/mnm", "lattice_lengths_A": [4.668, 4.668, 9.299], "face": "(100)", "cells_in_the_ending": 1, "outer_planes_before_relaxing": "O₃, ZnSb₂ at 0.9 Å, O₃ at 1.8 Å, O₃ at 2.3 Å", "on_the_relaxed_bare_face": "each element's outermost atom lies at a depth of 0.0 Å for O, 0.7 Å for Zn and 1.1 Å for Sb", "note": "The lattice lengths are the unstrained crystal's, and the bare levels the strained film's.", "hse06_gap_eV": 2.81, "r2scan_rvv10_gap_without_spin_orbit_coupling_eV": 1.65, "spin_orbit_coupling_included": true, "bare_ionisation_energy_eV": 9.25, "bare_electron_affinity_eV": 6.44}, "fit": "1 cell of ZnSb₂O₆(100) on 2 of RuGe(100), with [010] along [010], in 46.9 Å² and 152 atoms; the film is strained by +4.2% and +3.8% in the plane and −4.3% along its normal", "values": {"valence_offset_eV": -2.91, "conduction_offset_eV": -0.64, "work_of_separation_J_per_m2": 2.11, "shortest_distance_across_A": 1.81, "interface_dipole_eV": 1.47, "alignment": "a broken gap (type III), with the lower conduction edge in ZnSb₂O₆ and the higher valence edge in RuGe"}, "standard_errors": {"valence_offset_eV": 0.2, "conduction_offset_eV": 0.2, "interface_dipole_eV": 0.2}, "definitions": {"valence_offset_eV": "The film's valence edge less the substrate's.", "conduction_offset_eV": "The film's conduction edge less the substrate's.", "work_of_separation_J_per_m2": "The energy to part the interface into two relaxed slabs, with the film still strained.", "shortest_distance_across_A": "The shortest distance between an atom of the substrate and one of the film.", "interface_dipole_eV": "How far joining raises the film's levels against the substrate's, from where a common vacuum level puts them.", "standard_errors": "Rough allowances for tied endings, a field in a slab, charge in r²SCAN's bands or a semimetal's gap on the k-mesh. They aren't statistical, and leave out the method's own error."}, "search": ["the learned potential PET-MAD, with D3's dispersion, relaxed 32 placings, and has a work of separation of 2.23 J/m² for this one", "RuGe ends, before relaxing and in one cell of its face, in RuGe, RuGe at 1.1 Å, RuGe at 2.5 Å", "ZnSb₂O₆ ends, before relaxing and in one cell of its face, in O₃, ZnSb₂ at 0.9 Å, O₃ at 1.8 Å, O₃ at 2.3 Å"], "other_endings": [], "bonding": "shortest distance across 1.81 Å (O–Ge, the film's atom first); contacts within 1.17 times their covalent radii and 0.7 Å of both atoms' shortest: O–Ge 6.4 per nm² at 1.81–1.91 Å, O–Ru 6.4 per nm² at 2.05–2.18 Å, Sb–Ru 4.3 per nm² at 2.54–2.57 Å", "structure": {"cell_A": [[4.843, 0.0, 0.0], [0.0, 9.686, 0.0], [0.0, 0.0, 56.0]], "symbols": "Ru Ge Ge Ru Ru Ge Ge Ru Ru Ge Ge Ru Ru Ge Ge Ru Ru Ge Ge Ru Ru Ge Ge Ru Ru Ge Ge Ru Ru Ge Ge Ru Ru Ge Ge Ru Ru Ge Ge Ru Ru Ge Ge Ru Ru Ge Ge Ru Ru Ge Ge Ru Ru Ge Ge Ru Ru Ge Ge Ru Ru Ge Ge Ru Ru Ge Ge Ru Ru Ge Ge Ru Ru Ge Ge Ru Ru Ge Ge Ru O O O Zn Sb Sb O O O O O O Zn Sb Sb O O O O O O Zn Sb Sb O O O O O O Zn Sb Sb O O O O O O Zn Sb Sb O O O O O O Zn Sb Sb O O O O O O Zn Sb Sb O O O O O O Zn Sb Sb O O O", "substrate_atoms": 80, "positions_from_the_learned_potential_A": [[1.58, 0.74, 7.18], [0.85, 3.15, 7.08], [3.99, 0.75, 7.81], [3.17, 3.1, 8.07], [0.63, 4.19, 9.39], [1.65, 1.68, 9.47], [3.21, 4.06, 10.34], [4.23, 1.8, 10.5], [1.81, 0.63, 11.73], [0.79, 3.21, 11.91], [4.05, 0.79, 12.75], [3.04, 3.04, 12.92], [0.62, 4.22, 14.16], [1.63, 1.63, 14.33], [3.21, 4.05, 15.17], [4.22, 1.8, 15.34], [1.8, 0.62, 16.58], [0.79, 3.21, 16.75], [4.05, 0.79, 17.59], [3.04, 3.04, 17.76], [0.62, 4.22, 19.0], [1.63, 1.63, 19.17], [3.21, 4.05, 20.01], [4.22, 1.8, 20.18], [1.8, 0.62, 21.42], [0.79, 3.21, 21.6], [4.05, 0.79, 22.43], [3.04, 3.04, 22.6], [0.62, 4.22, 23.85], [1.63, 1.63, 24.02], [3.19, 4.06, 24.86], [4.24, 1.83, 25.06], [1.83, 0.62, 26.26], [0.76, 3.23, 26.5], [4.1, 0.79, 27.28], [3.02, 3.09, 27.5], [0.63, 4.27, 28.79], [1.66, 1.5, 28.83], [2.77, 3.89, 29.83], [4.22, 1.62, 29.68], [1.58, 5.58, 7.18], [0.85, 7.99, 7.08], [3.99, 5.59, 7.81], [3.17, 7.95, 8.07], [0.63, 9.04, 9.39], [1.65, 6.52, 9.47], [3.21, 8.91, 10.34], [4.23, 6.65, 10.5], [1.81, 5.48, 11.73], [0.79, 8.06, 11.91], [4.05, 5.63, 12.75], [3.04, 7.89, 12.92], [0.62, 9.06, 14.16], [1.63, 6.47, 14.33], [3.21, 8.89, 15.17], [4.22, 6.64, 15.34], [1.8, 5.46, 16.58], [0.79, 8.06, 16.75], [4.05, 5.63, 17.59], [3.04, 7.89, 17.76], [0.62, 9.06, 19.0], [1.63, 6.47, 19.17], [3.21, 8.89, 20.01], [4.22, 6.64, 20.18], [1.8, 5.46, 21.42], [0.79, 8.06, 21.6], [4.05, 5.63, 22.43], [3.04, 7.89, 22.6], [0.62, 9.06, 23.85], [1.63, 6.47, 24.02], [3.22, 8.89, 24.85], [4.21, 6.61, 25.02], [1.79, 5.45, 26.27], [0.81, 8.02, 26.37], [4.04, 5.6, 27.29], [3.07, 7.91, 27.37], [0.72, 8.96, 28.6], [1.76, 6.56, 29.06], [3.16, 9.04, 29.7], [4.2, 6.73, 29.65], [1.26, 7.18, 48.92], [1.25, 1.11, 48.91], [1.17, 4.14, 48.79], [1.47, 8.98, 48.23], [1.84, 2.53, 47.79], [1.84, 5.76, 47.79], [2.91, 4.14, 47.03], [3.01, 1.08, 47.04], [3.01, 7.2, 47.04], [0.45, 5.79, 46.43], [0.45, 2.49, 46.43], [0.38, 8.98, 46.51], [4.29, 4.14, 45.53], [4.33, 7.37, 45.6], [4.33, 0.91, 45.6], [3.45, 8.98, 44.73], [3.38, 2.45, 44.67], [3.38, 5.83, 44.67], [0.97, 7.31, 44.26], [0.97, 0.98, 44.26], [1.03, 4.14, 44.23], [1.9, 8.98, 43.34], [1.9, 2.53, 43.34], [1.9, 5.75, 43.34], [2.77, 4.14, 42.46], [2.83, 0.98, 42.43], [2.83, 7.3, 42.43], [0.41, 5.82, 42.02], [0.41, 2.46, 42.01], [0.35, 8.98, 41.99], [4.32, 4.14, 41.11], [4.32, 7.37, 41.11], [4.32, 0.91, 41.11], [3.44, 8.98, 40.23], [3.38, 2.46, 40.2], [3.38, 5.82, 40.2], [0.96, 7.3, 39.79], [0.96, 0.98, 39.78], [1.02, 4.14, 39.76], [1.9, 8.98, 38.88], [1.9, 2.53, 38.88], [1.9, 5.75, 38.88], [2.77, 4.14, 38.0], [2.83, 0.98, 37.97], [2.83, 7.3, 37.97], [0.41, 5.82, 37.55], [0.41, 2.46, 37.55], [0.35, 8.98, 37.52], [4.32, 4.14, 36.64], [4.32, 7.37, 36.65], [4.32, 0.91, 36.64], [3.46, 8.98, 35.7], [3.41, 2.47, 35.73], [3.4, 5.83, 35.71], [0.96, 7.3, 35.29], [0.96, 0.98, 35.27], [1.02, 4.13, 35.3], [1.9, 8.98, 34.39], [1.92, 2.54, 34.43], [1.88, 5.74, 34.44], [2.77, 4.17, 33.51], [2.87, 1.07, 33.48], [2.79, 7.19, 33.43], [0.45, 5.78, 33.02], [0.5, 2.5, 33.04], [0.35, 8.94, 32.99], [4.41, 4.1, 32.41], [4.27, 7.38, 32.15], [4.34, 0.9, 32.16], [3.0, 9.02, 31.56], [3.15, 2.74, 31.16], [4.24, 4.86, 30.43]], "relaxed_positions_A": [[1.58, 0.74, 7.18], [0.85, 3.15, 7.08], [3.99, 0.75, 7.81], [3.17, 3.1, 8.07], [0.63, 4.19, 9.39], [1.65, 1.68, 9.47], [3.21, 4.06, 10.34], [4.23, 1.8, 10.5], [1.81, 0.63, 11.73], [0.79, 3.21, 11.91], [4.05, 0.79, 12.75], [3.04, 3.04, 12.92], [0.62, 4.22, 14.16], [1.63, 1.63, 14.33], [3.21, 4.05, 15.17], [4.22, 1.8, 15.34], [1.8, 0.62, 16.58], [0.79, 3.21, 16.75], [4.05, 0.79, 17.59], [3.04, 3.04, 17.76], [0.62, 4.22, 19.0], [1.63, 1.63, 19.17], [3.21, 4.05, 20.01], [4.22, 1.8, 20.18], [1.8, 0.62, 21.42], [0.79, 3.21, 21.6], [4.05, 0.79, 22.43], [3.04, 3.04, 22.6], [0.62, 4.22, 23.85], [1.63, 1.63, 24.02], [3.21, 4.06, 24.86], [4.23, 1.82, 25.04], [1.82, 0.64, 26.24], [0.77, 3.22, 26.51], [4.09, 0.75, 27.26], [3.05, 3.08, 27.46], [0.7, 4.29, 28.77], [1.7, 1.47, 28.85], [2.79, 3.87, 29.83], [4.24, 1.62, 29.69], [1.58, 5.58, 7.18], [0.85, 7.99, 7.08], [3.99, 5.59, 7.81], [3.17, 7.95, 8.07], [0.63, 9.04, 9.39], [1.65, 6.52, 9.47], [3.21, 8.91, 10.34], [4.23, 6.65, 10.5], [1.81, 5.48, 11.73], [0.79, 8.06, 11.91], [4.05, 5.63, 12.75], [3.04, 7.89, 12.92], [0.62, 9.06, 14.16], [1.63, 6.47, 14.33], [3.21, 8.89, 15.17], [4.22, 6.64, 15.34], [1.8, 5.46, 16.58], [0.79, 8.06, 16.75], [4.05, 5.63, 17.59], [3.04, 7.89, 17.76], [0.62, 9.06, 19.0], [1.63, 6.47, 19.17], [3.21, 8.89, 20.01], [4.22, 6.64, 20.18], [1.8, 5.46, 21.42], [0.79, 8.06, 21.6], [4.05, 5.63, 22.43], [3.04, 7.89, 22.6], [0.62, 9.06, 23.85], [1.63, 6.47, 24.02], [3.22, 8.89, 24.86], [4.22, 6.62, 24.99], [1.78, 5.45, 26.26], [0.82, 8.0, 26.39], [4.03, 5.61, 27.29], [3.07, 7.9, 27.34], [0.74, 8.96, 28.58], [1.79, 6.61, 29.14], [3.2, 9.02, 29.69], [4.2, 6.74, 29.69], [1.23, 7.19, 48.91], [1.22, 1.12, 48.91], [1.14, 4.16, 48.79], [1.44, 9.0, 48.22], [1.81, 2.54, 47.78], [1.81, 5.77, 47.78], [2.88, 4.16, 47.02], [2.99, 1.1, 47.03], [2.99, 7.22, 47.03], [0.43, 5.81, 46.42], [0.43, 2.5, 46.42], [0.35, 9.0, 46.51], [4.26, 4.16, 45.52], [4.3, 7.39, 45.59], [4.3, 0.93, 45.59], [3.42, 9.0, 44.72], [3.36, 2.47, 44.66], [3.36, 5.85, 44.66], [0.95, 7.32, 44.26], [0.94, 0.99, 44.25], [1.0, 4.16, 44.22], [1.87, 9.0, 43.34], [1.87, 2.54, 43.34], [1.87, 5.77, 43.34], [2.74, 4.16, 42.46], [2.81, 1.0, 42.43], [2.81, 7.32, 42.43], [0.38, 5.84, 42.01], [0.39, 2.48, 42.01], [0.33, 9.0, 41.98], [4.29, 4.16, 41.1], [4.29, 7.39, 41.11], [4.29, 0.93, 41.1], [3.42, 9.0, 40.22], [3.36, 2.48, 40.19], [3.36, 5.84, 40.2], [0.94, 7.32, 39.78], [0.94, 0.99, 39.78], [1.0, 4.16, 39.75], [1.87, 9.0, 38.87], [1.87, 2.54, 38.87], [1.87, 5.77, 38.87], [2.74, 4.16, 37.99], [2.81, 1.0, 37.96], [2.81, 7.32, 37.96], [0.38, 5.84, 37.55], [0.39, 2.48, 37.54], [0.33, 9.0, 37.52], [4.29, 4.16, 36.64], [4.29, 7.39, 36.64], [4.29, 0.93, 36.64], [3.43, 9.0, 35.72], [3.37, 2.48, 35.74], [3.37, 5.85, 35.73], [0.93, 7.31, 35.29], [0.93, 1.0, 35.28], [1.01, 4.15, 35.31], [1.87, 9.0, 34.38], [1.89, 2.56, 34.42], [1.85, 5.76, 34.44], [2.75, 4.19, 33.52], [2.86, 1.08, 33.5], [2.78, 7.21, 33.46], [0.43, 5.79, 33.04], [0.47, 2.51, 33.05], [0.31, 8.96, 33.02], [4.4, 4.12, 32.39], [4.23, 7.4, 32.15], [4.29, 0.91, 32.16], [2.98, 9.04, 31.59], [3.14, 2.74, 31.2], [4.26, 4.82, 30.42]], "largest_force_eV_per_A": 0.035}, "notes_on_the_results": {"warnings": ["Alone, the slab of RuGe has states deep in its gap, as a face that isn't fully reconstructed does. Its bare levels, the dipole and the work may therefore be far from a real surface's, and so may the line-up where the crystals hardly bond.", "The slab of ZnSb₂O₆ carries a field, by which its levels are put 0.28 eV lower at the interface than in its middle. The values are less sure for that.", "In r²SCAN's narrower gaps the two crystals' bands overlap, so charge that passes between them may make the offsets too small.", "The joined cell has rearranged, moving an atom of O in ZnSb₂O₆ by 1.6 Å, and another search could end elsewhere.", "The crystals have begun to react or mix, and the values include that. These atoms have lost at least half of their shortest bonds to their own crystal, and are bonded to the other: 1 O of ZnSb₂O₆ (from Sb to Ge)."]}, "run_times": ["structure search with the learned potential PET-MAD and D3 (152 atoms): 421 s on 16 vCPUs (AMD EPYC).", "r²SCAN+rVV10 potentials and edges of a bulk crystal in our DFT code, 2 runs (8 to 18 atoms): 7 to 8 s each on 16 vCPUs (AMD EPYC).", "HSE06 band edges of a bulk crystal in our DFT code, 2 runs (8 to 18 atoms): 8 to 30 s each on 16 vCPUs (AMD EPYC, Intel Xeon).", "r²SCAN+rVV10 relaxation of a slab in our DFT code, 3 runs (72 to 152 atoms): 43 to 833 s each on 16 vCPUs (AMD EPYC, Intel Xeon).", "r²SCAN+rVV10 single point of a slab in our DFT code, 3 runs (72 to 152 atoms): 57 to 611 s each on 16 vCPUs (AMD EPYC, Intel Xeon)."]}